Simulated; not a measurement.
{"formula": "La5Zn2Si", "space_group": "I4/mcm", "property": "magnetic ground state among collinear orders", "method": {"name": "r²SCAN", "program": "dft", "known_error": "On metals with no moment on V to Ni or in an f shell in our tests, it told rightly whether a magnet has a net moment or is an antiferromagnet in 4 of 7, gave moments to 7 of 18 that have no magnetic order, and made weak magnets' moments several times too large. Its competing phases and elements may have used any of our builds. Put on one zero, their energies agreed within 0.13 meV per atom in nine of ten, but about one magnetic run in fifty ended in another state."}, "caution": "Some of these results are doubtful; see the notes after them.", "values": {"magnetic_order": "none", "kind_of_order_is_decided_in_this_method": true, "net_moment_μB_per_formula_unit": 0.0}, "structure": {"cell": {"a": 8.436, "c": 12.825}, "sites": [["La", "4c", 0, 0, 0], ["La", "16l", 0.1673, 0.6673, 0.1544], ["Zn", "8h", 0.3759, 0.8759, 0], ["Si", "4a", 0, 0, 0.25]], "relaxed_in": "r²SCAN", "starting_structure": "a guess, made by putting other elements into another crystal's structure, and relaxing or resizing it with learned potentials"}, "ground_state": {"method": "r²SCAN", "program": "dft", "energy_above_hull_meV_per_atom": 36}, "notes_on_the_results": {"notes": ["No moments are counted, by the atomic spheres and the net moment, but the run that gives the ground state's energy is spin-polarised, which the real crystal may not be. Its spin density's absolute value adds up to 0.07 μB per atom. Other results here may be for a state without spin."]}}